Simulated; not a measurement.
{"reaction": "ScCl3 + SiF2 → Sc(SiClF2)Cl2", "what": "Insertion in the gas: SiF2 inserts into the Sc–Cl bond.", "about": "One reaction of two uncharged molecules in the gas. The first is a precursor for atomic layer or chemical vapour deposition, a fragment of one or the product of its earlier exchanges, and the other a co-reactant, etchant, by-product or radical that it may meet. Such reactions run where doses overlap, and are only analogues of those on a surface. The reaction was listed by rule, so the same pair may react faster in another way, and its molecules may never have been made. Each is taken as a monomer, though some, such as BH3 and many of Al's, dimerise. Formulas show which atoms are joined, and no multiple bonds.", "method": {"program": "PySCF 2.15.1, in Gaussian basis sets with density fitting. Elements beyond Kr have scalar-relativistic core potentials, and lighter ones no relativity.", "search": "The learned potential OrbMol-v2 searched each molecule's shapes, conformers and spins. It sought the path from random guesses with the bonds half made, and by drawing the free molecules together, and followed each saddle down on both sides. Isomers of one complex are taken to interconvert freely.", "structures": "The lowest few forms of each molecule and the lowest path's saddles were relaxed in ωB97X-D3(BJ), in def2-TZVP with def2-SVP on C and H. So were that path's intermediates, and the reactants' complex and the deepest one where the potential binds them by over 34 kJ/mol, in one whole spin. That functional also gave the harmonic vibrations (by finite differences), the dipoles, the Mayer bond orders and the Hirshfeld charges, whose free atoms are spherical, spin-restricted Hartree–Fock ones.", "energies": "Single points on those structures in def2-TZVPD, with no counterpoise correction. ωB97M-V is the main method, and each molecule has the spin that is lowest in it. Open shells are unrestricted, and so is a singlet saddle, pair's complex or molecule with a partly filled d shell, where ωB97X-D3(BJ) finds that lower. Those states were tested for stability only in that functional, from which the others start. The d⁰ molecules of Cr, Ru and Os were tested too, unless a doubt says otherwise, but are taken as open shells only where all four functionals prefer that by 8 kJ/mol or more, since exact exchange favours it. Other singlet molecules are restricted and untested. r²SCAN has no exact exchange, and usually puts barriers too low. Spin–orbit coupling is left out, but for the levels of free O, OH and halogen atoms, which are from separate first-order PBE0 runs in our DFT code.", "CCSD(T)": "On restricted Hartree–Fock orbitals with a frozen core, in def2-TZVPP, plus MP2's change on going to def2-QZVPP. It isn't extrapolated to a complete basis. Transition metals' outer s and p shells, and the d shells of Ga to Br and In to I, are correlated in these valence bases with no counterpoise correction, which overbinds their saddles and complexes (by up to 26 kJ/mol, or 39%, in a few tests in MP2).", "thermal_terms": "Ideal gases at 1 bar, of rigid rotors with unscaled harmonic vibrations, each in one conformer. The entropy of modes under about 100 cm⁻¹ is damped by Grimme's formula. All the methods share these terms.", "rates": "Transition-state theory from the free reactants over each saddle, with Eckart's tunnelling. That is in series with their meeting, as hard spheres 5 Å across, and with the products' parting, by detailed balance with such a meeting (or for a single product, with its falling apart at kT/h). They're forward rates, in the limit of high pressure, with any complex in a steady state. An error of 10 kJ/mol changes one eightfold at 300 °C. The shared entropies' error can be tenfold too, and isn't in the spread."}, "known_errors": ["Against measurements on small molecules, ωB97M-V missed three of our five marks. Its reaction enthalpies are off by 7 kJ/mol on average (8%) in 27 cases with no transition metal, which passed, and by 20 (24%) in 14 with one, which missed. Its 16 rates of abstraction are off threefold on average, which passed. Its 12 other rates are off twentyfold, and their changes between like cases by 106%, which missed. The worst are its only two of transition metals: Ti(NMe2)4 with NH3 is ten million times too slow, for no known reason, and Fe(CO)4 with H2, which changes spin, 20,000 times too fast. Its 20 activation energies are off by 7 kJ/mol (42%), which missed. In that order CCSD(T), which lacks that Ti case, is off by 6%, 16%, elevenfold, eightfold and 21%. Four more cases have no calculated rate. Nearly all the rates are of silanes and germanes, and none is of Mo, W, Ru, Rh or Ir, nor of an exchange between centres, a silylation, an addition to an oxo or a transfer of O.", "In 47 random cases with a rate, most of them small, a separate search from other random starts gave one over ten times higher in 1 (2%), by 300,000 times, and over ten times lower in 2.", "DFT refines only the potential's lowest saddle for a stage, unless that fails. "], "molecules": {"ScCl3": {"spin": "singlet", "reacting_bonds": ["Sc–Cl 2.27 Å, order 1.09"], "charges_e": ["Sc +0.70"], "dipole_D": 0.01, "symmetry_number": 6}, "SiF2": {"spin": "singlet", "dipole_D": 1.09, "symmetry_number": 2}, "Sc(SiClF2)Cl2": {"spin": "singlet", "reacting_bonds": ["Sc–Si 2.63 Å, order 0.74", "Si–Cl 2.35 Å, order 0.62"], "charges_e": ["Sc +0.51", "Si +0.38"], "dipole_D": 0.67, "symmetry_number": 1}}, "the_parted_bond_in_the_product": "Sc–Cl 2.45 Å, order 0.62", "reaction_enthalpy_at_298_K_kJ_mol": {"ωB97M-V": -64.8, "PW6B95-D3(BJ)": -75.1, "PBE0-D3(BJ)": -85.4, "r²SCAN-D4": -89.3, "CCSD(T)": -72.3, "range": "24.5 kJ/mol, 32% of their mean size", "signs": "agree"}, "of_which_zero_point_kJ_mol": 6.0, "reaction_entropy_at_298_K_J_mol_K": -155.1, "ωB97M-V_reaction_free_energy_at_1_bar_kJ_mol": {"100 °C": -6.2, "200 °C": 10.0, "300 °C": 26.2, "400 °C": 42.3}, "paths": [{"whole_spin": "singlet", "tries": 64, "path": "The lowest found. A lower one may exist.", "stages": [{"no_barrier": "On the potential the free reactants can fall together into an intermediate with both the old and the new bonds with no barrier. ωB97X-D3(BJ) single points at 23 places on that approach, from +0 to -108 kJ/mol over those molecules in their lowest spins, show none over 4 kJ/mol, though one between two of them wouldn't show, and that functional and basis tend to bind more than ωB97M-V does."}, {"no_saddle_in_DFT": "The potential has one between an intermediate with both the old and the new bonds and the product. DFT converged no saddle from it.", "electronic_energy_of_the_potentials_saddle_over_the_free_reactants_kJ_mol": {"ωB97M-V": -93.2, "PW6B95-D3(BJ)": -95.1, "PBE0-D3(BJ)": -91.2, "r²SCAN-D4": -95.7, "range": "4.5 kJ/mol, 5% of their mean size", "signs": "agree"}}], "lowest_complexes_found": [{"what": "the reactants' complex", "enthalpy_over_the_free_reactants_at_298_K_kJ_mol": {"ωB97M-V": -109.1, "PW6B95-D3(BJ)": -109.8, "PBE0-D3(BJ)": -111.5, "r²SCAN-D4": -114.2, "range": "5.1 kJ/mol, 5% of their mean size", "signs": "agree"}, "entropy_at_298_K_J_mol_K": -153.0, "parting": ["Sc–Cl 2.41 Å, order 0.67"], "forming": ["Sc–Si 3.21 Å, order 0.04", "Si–Cl 2.49 Å, order 0.51"], "other_bonds_between_the_two": ["Sc–F 2.05 Å, order 0.36"], "charge_on_the_first_reactants_atoms_e": -0.02}, {"what": "an intermediate with both the old and the new bonds", "enthalpy_over_the_free_reactants_at_298_K_kJ_mol": {"ωB97M-V": -99.6, "PW6B95-D3(BJ)": -103.7, "PBE0-D3(BJ)": -98.3, "r²SCAN-D4": -104.5, "range": "6.2 kJ/mol, 6% of their mean size", "signs": "agree"}, "entropy_at_298_K_J_mol_K": -154.6, "parting": ["Sc–Cl 2.46 Å, order 0.59"], "forming": ["Sc–Si 2.93 Å, order 0.05", "Si–Cl 2.38 Å, order 0.64"], "other_bonds_between_the_two": ["Sc–F 2.15 Å, order 0.29", "Sc–F 2.42 Å, order 0.17"], "charge_on_the_first_reactants_atoms_e": -0.02}]}], "rates": {"no_saddle": "The methods enter only by the reaction's free energy, so their agreement says nothing of the rate's error.", "°C": [100, 200, 300, 400], "log10_rate_constant_cm3_per_molecule_and_s": {"ωB97M-V": [-9.5, -9.4, -9.4, -9.6], "PW6B95-D3(BJ)": [-9.5, -9.4, -9.4, -9.4], "PBE0-D3(BJ)": [-9.5, -9.4, -9.4, -9.4], "r²SCAN-D4": [-9.5, -9.4, -9.4, -9.4], "CCSD(T)": [-9.5, -9.4, -9.4, -9.4], "range": [0.0, 0.0, 0.0, 0.2]}, "ωB97M-V_log10_chance_per_collision": [0.0, 0.0, 0.0, -0.2], "ωB97M-V_limited_at_300_°C_by": "the reactants' meeting, so this is only a ceiling, and the need to line up can make the real rate far lower"}, "doubts": ["A single product has to lose its energy in collisions, so at a reactor's low pressure the rate can be far lower, or the product may fall apart in another way.", "Some of these results are doubtful; see the notes after them."], "notes_on_the_results": {"doubts": ["A stage of the singlet path has no saddle in DFT, and its rate takes that stage to be no bottleneck.", "In the product the parted bond is only 0.18 Å longer than it was, so some of it remains, as a bridge or as in a σ complex."]}, "run_times": ["search over shapes, conformers and spins, with the learned potential OrbMol-v2, 3 runs (3 to 7 atoms): 10 to 28 s each on 4 vCPUs (AMD EPYC).", "ωB97X-D3(BJ) relaxations and vibrations, and single points in four functionals, in PySCF, 3 runs (4 to 7 atoms): 77 to 601 s each on 8 vCPUs (AMD EPYC).", "ωB97X-D3(BJ) relaxations and vibrations, and single points in four functionals, in PySCF (3 atoms): 40 s on 4 vCPUs (AMD EPYC).", "search for a reaction's path, with the learned potential OrbMol-v2 (7 atoms): 116 s on 16 vCPUs (AMD EPYC).", "ωB97X-D3(BJ) single points along a path, in PySCF (7 atoms): 237 s on 8 vCPUs (AMD EPYC).", "ωB97X-D3(BJ) saddle search and vibrations, and single points in four functionals, in PySCF (7 atoms): 1,889 s on 8 vCPUs (AMD EPYC).", "ωB97X-D3(BJ) relaxation of a complex, its vibrations, and single points in four functionals, in PySCF, 2 runs (7 atoms): 367 to 420 s each on 8 vCPUs (AMD EPYC).", "CCSD(T) in a triple-zeta basis, and MP2 in that and a quadruple-zeta one, in PySCF (4 atoms): 182 s on 8 vCPUs (AMD EPYC).", "CCSD(T) in a triple-zeta basis, and MP2 in that and a quadruple-zeta one, in PySCF (3 atoms): 43 s on 4 vCPUs (AMD EPYC).", "CCSD(T) in a triple-zeta basis, and MP2 in that and a quadruple-zeta one, in PySCF (7 atoms): 1,252 s on 16 vCPUs (AMD EPYC)."]}